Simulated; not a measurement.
{"formula": "Mg6PdO8", "space_group": "Fm-3m", "property": "Bader charges", "method": {"name": "r²SCAN, with Bader's analysis of the density", "program": "our DFT code", "known_error": "In our tests on over 100 crystals, our DFT code's and VASP's mean charges of an element differed by 0.01 e in the median, and by about 0.3 e at most, in perchlorates, where our DFT code's match a calculation with all the electrons."}, "notes": ["Sites are numbered by element in the order of the structure's list, and are given only where an element's atoms differ by 0.05 e or more.", "A Bader charge is not an oxidation state: in a salt it's usually smaller, and in an alloy it also counts how the atoms share the space.", "Our own script averages the atoms' charges, and gives any maximum of the density on a bond between two like atoms of a non-metal or metalloid to those atoms.", "The remaining notes are on the crystal's structure and ground state.", "In our tests on compounds of Rh, Ir, Pd, Pt or Au with oxygen or a halogen, the gap in r²SCAN was typically 30 to 50% narrower than HSE06's, which may itself be too wide."], "structure": {"cell": {"a": 8.429}, "sites": [["Mg", "24d", 0, 0.25, 0.25], ["Pd", "4a", 0, 0, 0], ["O", "8c", 0.25, 0.25, 0.25], ["O", "24e", 0.2377, 0, 0]], "relaxed_in": "r²SCAN", "starting_structure": "a guess, made by putting other elements into another crystal's structure, and relaxing or resizing it with learned potentials"}, "values": {"mean_charges_e": {"Mg": 1.75, "Pd": 1.35, "O": -1.48}, "charges_of_unlike_sites_e": {"O1": -1.74, "O2": -1.39}, "mean_basin_volumes_Å3": {"Mg": 4.5, "Pd": 10.4, "O": 14.0}}, "ground_state": {"method": "r²SCAN", "program": "our DFT code", "energy_above_hull_meV_per_atom": 0, "magnetic_order": "none"}, "run_times": {"this_property": ["Our DFT code, r²SCAN single point with Bader charges (15 atoms, 7×7×7 k-mesh): 11 s on 4 vCPUs (AMD EPYC)."]}}